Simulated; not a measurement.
{"formula": "Sc4IrBi2", "space_group": "I4/mcm", "property": "orbital make-up of the electronic states", "method": {"name": "r²SCAN, with Löwdin's projections of the states", "program": "our DFT code", "known_error": "In our tests on 61 crystals, our DFT code and VASP agreed within 0.05 eV on a centre and 1 point on a share nine times in ten, but another choice of orbitals often changes a share by 10 to 60% of itself, and typically moves a centre by 0.1 eV, or by 0.3 for an early metal's d and 0.7 for a metal's p."}, "notes": ["Our DFT code projects the states on free atoms' orbitals, made orthogonal by Löwdin's method, and our own script averages over energy, so counts and shares are approximate.", "A shell's centre is the mean energy of the middle 80% of its filled states, over all its element's atoms, and its marks are the means around their 10% and 90% points. Its count includes its share of the bonds, so a formally empty shell has one too.", "Energies are from the Fermi level, and states are counted down to −12 eV, or −17 for Sc 3d, Bi 6s and Bi 6p. A shell may have gaps between its marks, so its centre is a mean and needn't be a level. Weight in a distant band can pull a mark far out, and the centre too.", "Densities of states are of both spins, and are converged to about 5%, except beside narrow peaks and in dips. Those at the Fermi level are averaged over about 0.1 eV, so beside a steep edge they take in its tail.", "The rest of the states lies in shells that aren't named, such as most elements' outer s, or in no orbital, as between the atoms. Most metals' empty p shells aren't projected on, so their neighbours' counts and shares take in part of that weight.", "The d shell of Sc is wide enough to take in part of the neighbours' states, so its weight in the filled states and at the Fermi level can be too high.", "These states are calculated without spin–orbit coupling, which would split Bi 6p and Ir 5d."], "caution": "The crystal's structure or ground state is in some doubt; see the notes after the results.", "structure": {"cell": {"a": 11.081, "c": 5.585}, "sites": [["Sc", "16k", 0.0798, 0.1974, 0], ["Ir", "4a", 0, 0, 0.25], ["Bi", "8h", 0.1441, 0.6441, 0]], "relaxed_in": "r²SCAN", "starting_structure": "a guess, made by putting other elements into another crystal's structure, and relaxing or resizing it with learned potentials"}, "values": {"filled_shells": {"Sc 3d": {"electrons_per_atom": 1.8, "centre_eV": -1.82, "lower_mark_eV": -4.5, "upper_mark_eV": -0.2}, "Ir 5d": {"electrons_per_atom": 8.0, "centre_eV": -3.11, "lower_mark_eV": -4.3, "upper_mark_eV": -1.6}, "Bi 6s": {"electrons_per_atom": 1.7, "centre_eV": -10.7, "lower_mark_eV": -11.1, "upper_mark_eV": -8.7}, "Bi 6p": {"electrons_per_atom": 4.0, "centre_eV": -2.22, "lower_mark_eV": -3.9, "upper_mark_eV": -0.6}}, "states_at_the_fermi_level_per_eV_per_atom": 0.33, "mean_states_per_eV_per_atom_in_ranges_from_the_fermi_level": {"−1.5 to 0 eV": 0.67, "−0.3 to 0 eV": 0.82, "0 to 0.3 eV": 0.27, "0 to 1.5 eV": 0.82}, "shares_at_the_fermi_level_percent": {"Sc 3d": 62, "Bi 6p": 18, "Ir 5d": 2, "the rest": 17}, "states_at_the_fermi_level_per_eV_per_atom_of_its_element": {"Sc 3d": 0.36, "Ir 5d": 0.054, "Bi 6s": 0.003, "Bi 6p": 0.2}}, "ground_state": {"method": "r²SCAN", "program": "our DFT code", "energy_above_hull_meV_per_atom": 0, "magnetic_order": "ferromagnetic", "kind_of_order_is_decided_in_this_method": false}, "notes_on_the_results": {"notes": ["Within 1.5 eV of the Fermi level the density of states, per eV and atom and averaged over about 0.1 eV, is highest (1.67) at +1.35 eV. Within 1.5 eV of the Fermi level it is lowest (0.14) at +0.55 eV.", "The remaining notes are on the crystal's structure and ground state.", "DFT often gives a metal weak moments that the real one lacks, so this one's may not be real.", "Spin–orbit coupling takes the ground state's density of states at the Fermi level from 0.33 to 0.58 per eV per atom. So large a change may come from a sharp peak, and is then unreliable."]}, "run_times": {"this_property": ["Our DFT code, r²SCAN single point with density of states (14 atoms, 7×7×7 k-mesh, 13×13×13 k-mesh for the density of states, spin-polarised): 1.8 min on 16 vCPUs (AMD EPYC)."]}}